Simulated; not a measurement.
{"formula": "Sr3Lu4O9", "space_group": "R3", "property": "surface energy and band edges", "of": {"face": "(0 0 0 1)", "terminations": ["Sr, with 3 O at 0.87 Å beneath it as cut", "Lu, with 3 O at 1.30 Å beneath it as cut"]}, "method": {"name": "r²SCAN on a slab", "program": "dft"}, "notes": ["The cut breaks 10.1 Lu–O (2.31 Å) and 10.1 Sr–O (2.69 Å) bonds per nm², for the two new faces together.", "The slab's two sides differ, so its energy and stress are their means, and any pair of numbers is in the order of the terminations.", "The slab is bare and stoichiometric. A learned potential (PET-OMat) chose its cut.", "The remaining notes are on the crystal's structure and ground state.", "The gap in r²SCAN is typically 20 to 30% too narrow, by our tests."], "caution": "Some of these results are doubtful; see the notes after them.", "values": {"mean_surface_energy_J_per_m2": null, "ionisation_energy_eV": null, "electron_affinity_eV": null}, "structure": {"cell": {"a": 5.862, "c": 24.71}, "sites": [["Sr", "3a", 0, 0, 0], ["Sr", "3a", 0, 0, 0.1704], ["Sr", "3a", 0, 0, 0.568], ["Lu", "3a", 0, 0, 0.3047], ["Lu", "3a", 0, 0, 0.4296], ["Lu", "3a", 0, 0, 0.743], ["Lu", "3a", 0, 0, 0.8685], ["O", "9b", 0.0218, 0.6133, 0.0351], ["O", "9b", 0.0821, 0.3449, 0.4775], ["O", "9b", 0.0875, 0.7491, 0.9188]], "relaxed_in": "r²SCAN", "starting_structure": "a guess, made by putting other elements into another crystal's structure, and relaxing or resizing it with learned potentials", "slab": {"atoms": 48, "thickness_A": 24.7, "surface_cell": {"a": 5.86, "b": 5.86, "gamma": 120.0}}}, "ground_state": {"method": "r²SCAN", "program": "dft", "energy_above_hull_meV_per_atom": 53, "magnetic_order": "none"}, "notes_on_the_results": {"notes": ["As cut, the slab has an electric field inside, from a polar cut or from charge that passes between its sides, and it wasn't relaxed. Another termination of this face needn't have one. Such a field tilts a slab's levels, and makes its energy depend on its thickness. So its figures are unreliable, and none is given as a value."], "on_the_method": {"known_error": "None applies, since it gives no value."}}, "run_times": {"this_property": ["The learned potential PET-OMat, first guess at the structure, which DFT may not use (16 atoms): 7 s on 4 vCPUs (AMD EPYC).", "The learned potential PET-OMat, screening and relaxations of candidate slabs, 6 runs (at most 128 atoms): from 1.8 min (1 face) to 12 min (15 faces) on 16 vCPUs (AMD EPYC), summing to 28 min.", "r²SCAN single point, 26 runs: from 22 s (48 atoms, 16 k-points, cell with vacuum) to 15 min (128 atoms, 30 k-points, cell with vacuum) on 16 vCPUs, summing to 1.7 h.", "r²SCAN single point, 7 runs (16 atoms): from 25 s (48 k-points) to 68 s (135 k-points) on 4 vCPUs (AMD EPYC), summing to 4.2 min.", "r²SCAN relaxation in a fixed cell, 3 runs (cell with vacuum): from 41 s (48 atoms, 6 k-points, 7 steps) to 4.9 min (80 atoms, 28 k-points, 4 steps) on 16 vCPUs (AMD EPYC), summing to 10 min.", "r²SCAN single point with band energies (80 atoms, 60 k-points, bands at 22 k-points, cell with vacuum): 9.8 min on 16 vCPUs (AMD EPYC).", "r²SCAN single point with band energies, 2 runs (16 atoms, bands at 1 k-point): 10 s (25 k-points) and 11 s (32 k-points) on 4 vCPUs (AMD EPYC).", "HSE06 single point, 2 runs: 17 s (16 atoms, 25 k-points) and 3.2 min (48 atoms, 8 k-points, cell with vacuum) on 16 vCPUs (AMD EPYC).", "Together these used 41 vCPU-hours.", "These runs were for 10 cuts of its faces together."]}}